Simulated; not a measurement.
{"formula": "Na3AgGe", "space_group": "Cmcm", "property": "orbital make-up of the electronic states", "method": {"name": "r²SCAN, with Löwdin's projections of the states", "program": "our DFT code", "known_error": "In our tests on 61 crystals, our DFT code and VASP agreed within 0.05 eV on a centre and 1 point on a share nine times in ten, but another choice of orbitals often changes a share by 10 to 60% of itself, and typically moves a centre by 0.1 eV, or by 0.3 for an early metal's d and 0.7 for a metal's p."}, "notes": ["Our DFT code projects the states on free atoms' orbitals, made orthogonal by Löwdin's method, and our own script averages over energy, so counts and shares are approximate.", "A shell's centre is the mean energy of the middle 80% of its filled states, over all its element's atoms, and its marks are the means around their 10% and 90% points. Its count includes its share of the bonds, so a formally empty shell has one too.", "Energies are from the Fermi level, and states are counted down to −12 eV, or −17 for Ge 4s and Ge 4p. A shell may have gaps between its marks, so its centre is a mean and needn't be a level. Weight in a distant band can pull a mark far out, and the centre too.", "Densities of states are of both spins, and are converged to about 5%, except beside narrow peaks and in dips. Those at the Fermi level are averaged over about 0.1 eV, so beside a steep edge they take in its tail."], "caution": "Some of these results are doubtful; see the notes after them.", "values": {"filled_shells": {"Ag 4d": {"electrons_per_atom": 9.8, "centre_eV": -5.01, "lower_mark_eV": -5.3, "upper_mark_eV": -4.8}, "Ge 4s": {"electrons_per_atom": 1.6, "centre_eV": -8.26, "lower_mark_eV": -8.9, "upper_mark_eV": -4.5}, "Ge 4p": {"electrons_per_atom": 3.9, "centre_eV": -1.71, "lower_mark_eV": -4.0, "upper_mark_eV": -0.7}}, "states_at_the_fermi_level_per_eV_per_atom": 0.12, "mean_states_per_eV_per_atom_in_ranges_from_the_fermi_level": {"−1.5 to 0 eV": 0.35, "−0.3 to 0 eV": 0.087, "0 to 0.3 eV": 0.11, "0 to 1.5 eV": 0.27}, "shares_at_the_fermi_level_percent": {"Ge 4p": 46, "Ag 4d": 3, "Ge 4s": 1, "the rest": 50}, "states_at_the_fermi_level_per_eV_per_atom_of_its_element": {"Ag 4d": 0.018, "Ge 4s": 0.007, "Ge 4p": 0.28}}, "structure": {"cell": {"a": 5.161, "b": 10.328, "c": 8.737}, "sites": [["Na", "4c", 0, 0.4381, 0.25], ["Na", "8f", 0, 0.2883, 0.5782], ["Ag", "4a", 0, 0, 0], ["Ge", "4c", 0, 0.1316, 0.25]], "relaxed_in": "r²SCAN", "starting_structure": "a guess, made by putting other elements into another crystal's structure, and relaxing or resizing it with learned potentials"}, "ground_state": {"method": "r²SCAN", "program": "our DFT code", "energy_above_hull_meV_per_atom": 0, "magnetic_order": "none"}, "notes_on_the_results": {"notes": ["Within 1.5 eV of the Fermi level the density of states, per eV and atom and averaged over about 0.1 eV, is highest (0.74) at −0.95 eV. It stays above half of that from −1.53 to −0.73 eV, which reaches beyond those 1.5 eV. Within 1.5 eV of the Fermi level it is lowest (0.085) at −0.20 eV.", "The rest of the states lies in shells that aren't named, such as most elements' outer s, or in no orbital, as between the atoms. At the Fermi level it is so large that the named shells are a poor description. Most metals' empty p shells aren't projected on, so their neighbours' counts and shares take in part of that weight."]}, "run_times": {"this_property": ["Our DFT code, r²SCAN single point with density of states (10 atoms, 256 k-points, 1,568-point k-mesh for the density of states): 40 s on 16 vCPUs (Intel Xeon)."]}}